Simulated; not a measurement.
{"formula": "LaHf2Sn", "space_group": "Cmcm", "property": "magnetic ground state among collinear orders", "method": {"name": "r²SCAN", "program": "dft", "known_error": "On metals with no moment on V to Ni or in an f shell in our tests, it told rightly whether a magnet has a net moment or is an antiferromagnet in 4 of 7, gave moments to 7 of 18 that have no magnetic order, and made weak magnets' moments several times too large. Its competing phases and elements may have used any of our builds. Put on one zero, their energies agreed within 0.13 meV per atom in nine of ten, but about one magnetic run in fifty ended in another state."}, "notes": ["The moments are spins alone, and a site's is that within a sphere whose radius is about 0.4 of its atom's shortest bond.", "The values with spin–orbit coupling rest on a further run, with no atom moved and the spins started along c. All the others leave it out.", "r²SCAN can give a metal moments that are too large, or that the real one lacks, and can choose the wrong order."], "caution": "Some of these results are doubtful; see the notes after them.", "values": {"magnetic_order": "antiferromagnetic", "kind_of_order_is_decided_in_this_method": false, "net_moment_μB_per_formula_unit": 0.0, "site_moments_μB": {"La": [0.21, -0.21]}, "with_spin_orbit": {"sizes_of_spin_moments_μB": {"La": 0.21}}, "without_it_on_the_same_k_points": {"sizes_of_spin_moments_μB": {"La": 0.21}}, "list_of_orders": [{"order": "the ground state's order (spins opposed in all of the La–La pairs at 8.71 Å)", "energy_meV_per_magnetic_atom": -0.2}, {"order": "parallel spins", "energy_meV_per_magnetic_atom": 0}, {"order": "parallel spins (0.2 μB on only 1/4 of the La)", "energy_meV_per_magnetic_atom": 7.8}, {"order": "no moments", "energy_meV_per_magnetic_atom": 61}]}, "structure": {"cell": {"a": 4.476, "b": 21.922, "c": 4.475}, "sites": [["La", "4c", 0, 0.1919, 0.25], ["Hf", "4c", 0, 0.5481, 0.25], ["Hf", "4c", 0, 0.9529, 0.25], ["Sn", "4c", 0, 0.352, 0.25]], "relaxed_in": "r²SCAN", "starting_structure": "a guess, made by putting other elements into another crystal's structure, and relaxing or resizing it with learned potentials"}, "ground_state": {"method": "r²SCAN", "program": "dft", "energy_above_hull_meV_per_atom": 0}, "notes_on_the_results": {"notes": ["By their coarse meshes of k-points, the list's energies can be several meV off.", "The magnetic order is undecided, since the lowest states are too close to rank with confidence. One of them has a net moment of 0.6 μB per formula unit, and the values are for another. Spins are parallel out to 7.52 Å, and opposed in all of the La–La pairs at 8.71 Å and in none at 8.95 Å. The spins form (010) layers 2.5 to 8.4 Å apart, two up and two down.", "This is the lowest state found from ten collinear starts. The list's distances and energies, per La, are from rougher runs with fewer k-points, on the structure relaxed from parallel spins. With the full k-points, and relaxed only where that promised a gain, this state lies 0.4 meV per La below parallel spins. Relaxing this order promised next to no gain, so its structure is the one to which the parallel start relaxed."]}}